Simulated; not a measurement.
{"formula": "Li2MgPd3O8", "space_group": "R-3m", "property": "effective masses", "method": {"name": "r²SCAN without spin–orbit coupling or phonons, as the bare bands' conductivity masses, averaged over each edge's carriers at 300 K", "program": "The DFT code and BoltzTraP2 26.3.1"}, "notes": ["A carrier's mass is the harmonic mean over directions.", "The distance to the next band is the least at one k-point, among the states within 0.1 eV of the edge.", "Coordinates of k are in the reciprocal axes of the conventional cell.", "The remaining notes are on the crystal's structure and ground state.", "In our tests on compounds of Rh, Ir, Pd, Pt or Au with oxygen or a halogen, the gap in r²SCAN was typically 30 to 50% narrower than HSE06's, which may itself be too wide."], "caution": "Some of these results are doubtful; see the notes after them.", "values": {"electron_mass_mₑ": 1.5, "electron_masses_by_direction_mₑ": {"in the ab plane": 1.7, "along c": 1.3}, "electron_density_of_states_mass_mₑ": 3.7, "effective_density_of_conduction_states_at_300_K_per_cm3": 1.8e+20, "conduction_bottom_at": "near k = (0, 0.45, 1.05)", "distance_to_the_next_conduction_band_eV": 0.11, "hole_mass_mₑ": 4.1, "hole_masses_by_direction_mₑ": {"in the ab plane": 4.8, "along c": 3.2}, "hole_density_of_states_mass_mₑ": 9.0, "effective_density_of_valence_states_at_300_K_per_cm3": 6.8e+20, "valence_top_at": "near k = (0, 0.45, 1.05)", "distance_to_the_next_valence_band_eV": 0.4}, "structure": {"cell": {"a": 6.006, "c": 14.638}, "sites": [["Li", "6c", 0, 0, 0.3898], ["Mg", "3a", 0, 0, 0], ["Pd", "9d", 0.5, 0, 0.5], ["O", "6c", 0, 0, 0.2369], ["O", "18h", 0.1523, 0.8477, 0.09]], "relaxed_in": "r²SCAN", "starting_structure": "a guess, made by putting other elements into another crystal's structure, and relaxing or resizing it with learned potentials"}, "ground_state": {"method": "r²SCAN", "program": "dft", "energy_above_hull_meV_per_atom": 0, "magnetic_order": "none"}, "notes_on_the_results": {"notes": ["The gap of these bands, 1.43 eV, is well under HSE06's with spin–orbit coupling, 2.92, so their edges may be other states than the real ones, or have other shapes."], "on_the_method": {"known_error": "We have no test on bands as narrow as its holes', whose masses depend strongly on the functional, and whose real carriers often hop as small polarons."}}, "run_times": {"this_property": ["r²SCAN single point with band energies (14 atoms, 4×4×4 k-mesh, bands at 44 k-points): 9 s on 4 vCPUs (Intel Xeon).", "r²SCAN single point with band energies, 4 runs (14 atoms, 4×4×4 k-mesh): from 4 s (bands at 194 k-points) to 11 s (bands at 320 k-points) on 16 vCPUs, summing to 32 s.", "BoltzTraP2, band interpolation and Boltzmann transport (14 atoms, 5 bands, 463 irreducible k-points): 6 s on 4 vCPUs (Intel Xeon).", "Together these used 9.5 vCPU-minutes."]}}